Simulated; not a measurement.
{"material": "Cmc2₁ Si₂N₂O(110) on P-3m1 La₂O₂S(0001)", "family": "junctions of semiconductors and insulators", "design": {"substrate": "La2O2S", "film": "Si2N2O", "fit": 1}, "method": "One abrupt interface between two stoichiometric slabs in vacuum, at 0 K, with the film strained to the substrate. Indices are on the axes of each space group's standard setting. Each crystal was relaxed beforehand in r²SCAN+rVV10 in VASP. The learned potential PET-MAD ranked its faces and endings, and with D3 chose the arrangement, and but for magnetic metals and some other magnets set the film's thinning and inner displacements and each slab's far face, which DFT holds as they are. r²SCAN+rVV10 in our DFT code (PAW, 480 eV, dipole correction) relaxed up to 6 Å on each side of the interface, and the same atoms of each slab alone, for up to three pairs of endings. The values are those of the pair with the highest work of separation less the cost of its two cuts, which is the potential's less what the bare slabs gain in DFT. Band edges are those of the unstrained bulk crystals in HSE06, plus any spin–orbit shift from r²SCAN in VASP, lined up by the atoms' potentials in each slab's middle, and followed to the interface along any field there.", "check_against_measurements": {"summary": "The valence offsets were compared with published measurements on 103 pairs, whatever face was measured, and the conduction offsets on 40, many of them derived from measured gaps. They were 0.91 and 0.93 eV off (root mean square). Half of the valence offsets were within 0.38 eV, but 19 missed by over 1 eV, and the worst by 3.9 eV. Sorted afterwards, those with a face that is said to be made neutral by a partly filled plane, or with a warning of a field, did no better than predicting no change, and those with a gap of over 6 eV were about 1.2 eV off. The work and the dipole are unchecked. About a fifth of the library was added after this comparison: most of its magnets, ordered alloys and semimetals, every crystal of over 24 atoms, and those with Pr, Nd or a noble gas.", "properties": {"valence offset": {"bar": "missed, with a mean error in a change of 0.92 eV, against a bar of 0.35 and 1.76 for predicting no change", "least_change_taken_as_resolved": "0.95 eV"}, "conduction offset": {"bar": "missed, with a mean error in a change of 0.70 eV, against a bar of 0.35 and 1.42 for predicting no change", "least_change_taken_as_resolved": "0.95 eV"}}}, "warnings": ["Nothing tests how far the two crystals would react in time, or whether this interface could be grown. Other faces, endings or oxygen contents can give very different values."], "caution": "Some of these results are doubtful; see the notes after them.", "substrate": {"formula": "La2O2S", "space_group": "P-3m1", "lattice_lengths_A": [4.042, 4.042, 6.931], "face": "(0001)", "cells_in_the_ending": 1, "outer_planes_before_relaxing": "O, La at 0.6 Å, S at 2.6 Å", "on_the_relaxed_bare_face": "each element's outermost atom lies at a depth of 0.0 Å for O, 0.6 Å for La and 2.5 Å for S", "hse06_gap_eV": 4.08, "r2scan_rvv10_gap_without_spin_orbit_coupling_eV": 3.34, "spin_orbit_coupling_included": true, "bare_ionisation_energy_eV": 5.58, "bare_electron_affinity_eV": 1.49}, "film": {"formula": "Si2N2O", "space_group": "Cmc2_1", "lattice_lengths_A": [8.874, 5.489, 4.849], "face": "(110)", "cells_in_the_ending": 1, "outer_planes_before_relaxing": "SiN, O at 0.6 Å, N at 1.2 Å, Si₂ at 1.6 Å", "on_the_relaxed_bare_face": "each element's outermost atom lies at a depth of 0.0 Å for N, 0.4 Å for Si and 0.5 Å for O", "note": "The lattice lengths are the unstrained crystal's, and the bare levels the strained film's.", "hse06_gap_eV": 6.65, "r2scan_rvv10_gap_without_spin_orbit_coupling_eV": 5.54, "spin_orbit_coupling_included": false, "bare_ionisation_energy_eV": 7.84, "bare_electron_affinity_eV": 1.19}, "fit": "4 cells of Si₂N₂O(110) on 7 of La₂O₂S(0001), with [1-1-4] along [5-4-10], in 99.1 Å² and 265 atoms; the film is strained by +2.5% and −4.5% in the plane and −0.2% along its normal", "values": {"valence_offset_eV": -0.08, "conduction_offset_eV": 2.49, "work_of_separation_J_per_m2": 2.34, "shortest_distance_across_A": 1.64, "interface_dipole_eV": 2.19, "alignment": "between types I and II, as the two valence edges are nearly level"}, "standard_errors": {}, "definitions": {"valence_offset_eV": "The film's valence edge less the substrate's.", "conduction_offset_eV": "The film's conduction edge less the substrate's.", "work_of_separation_J_per_m2": "The energy to part the interface into two relaxed slabs, with the film still strained.", "shortest_distance_across_A": "The shortest distance between an atom of the substrate and one of the film.", "interface_dipole_eV": "How far joining raises the film's levels against the substrate's, from where a common vacuum level puts them."}, "search": ["the learned potential PET-MAD, with D3's dispersion, relaxed 32 placings, and has a work of separation of 2.42 J/m² for this one", "La₂O₂S ends, before relaxing and in one cell of its face, in O, La at 0.6 Å, S at 2.6 Å", "Si₂N₂O ends, before relaxing and in one cell of its face, in SiN, O at 0.6 Å, N at 1.2 Å, Si₂ at 1.6 Å"], "other_endings": [], "bonding": "shortest distance across 1.64 Å (Si–O, the film's atom first); contacts within 1.17 times their covalent radii and 0.7 Å of both atoms' shortest: Si–O 4.0 per nm² at 1.64–1.67 Å, N–La 5.0 per nm² at 2.42–3.10 Å, O–La 3.0 per nm² at 2.77–2.99 Å", "structure": {"cell_A": [[-2.021, 10.502, 0.0], [-8.085, -7.002, 0.0], [0.0, 0.0, 51.2]], "symbols": "O La S La O O La S La O O La S La O O La S La O O La S La O O La S La O O La S La O O La S La O O La S La O O La S La O O La S La O O La S La O O La S La O O La S La O O La S La O O La S La O O La S La O O La S La O O La S La O O La S La O O La S La O N Si O N Si Si N O Si N N Si O N Si Si N O Si N N Si O N Si Si N O Si N N Si O N Si Si N O Si N N Si O N Si Si N O Si N N Si O N Si Si N O Si N N Si O N Si Si N O Si N N Si O N Si Si N O Si N N Si O N Si Si N O Si N N Si O N Si Si N O Si N N Si O N Si Si N O Si N N Si O N Si Si N O Si N N Si O N Si Si N O Si N N Si O N Si Si N O Si N N Si O N Si Si N O Si N N Si O N Si Si N O Si N", "substrate_atoms": 105, "positions_from_the_learned_potential_A": [[-6.07, -1.17, 6.75], [-4.05, -2.34, 7.32], [-6.07, -3.5, 9.28], [-6.07, -1.17, 11.24], [-4.04, -2.33, 11.87], [-6.06, -1.17, 13.65], [-4.04, -2.33, 14.29], [-6.06, -3.5, 16.23], [-6.06, -1.17, 18.17], [-4.04, -2.33, 18.8], [-6.06, -1.17, 20.58], [-4.05, -2.33, 21.21], [-6.12, -3.48, 23.02], [-6.49, -0.88, 24.99], [-5.49, -2.81, 25.98], [-8.09, 2.33, 6.75], [-6.07, 1.16, 7.32], [-8.09, 0.0, 9.28], [-8.09, 2.33, 11.24], [-6.06, 1.17, 11.87], [-8.08, 2.33, 13.65], [-6.06, 1.17, 14.29], [-8.08, -0.0, 16.23], [-8.08, 2.33, 18.17], [-6.06, 1.17, 18.8], [-8.08, 2.33, 20.58], [-6.07, 1.17, 21.19], [-8.17, 0.08, 22.95], [-7.82, 2.54, 24.99], [-5.97, 1.34, 25.45], [-4.05, 2.33, 6.75], [-2.03, 1.16, 7.32], [-4.05, 0.0, 9.28], [-4.05, 2.33, 11.24], [-2.02, 1.17, 11.87], [-4.04, 2.33, 13.65], [-2.02, 1.17, 14.29], [-4.04, -0.0, 16.23], [-4.04, 2.33, 18.17], [-2.02, 1.17, 18.8], [-4.04, 2.33, 20.58], [-2.02, 1.16, 21.23], [-3.87, -0.22, 23.38], [-3.99, 2.2, 25.13], [-1.73, 0.93, 25.86], [-6.07, 5.83, 6.75], [-4.05, 4.66, 7.32], [-6.07, 3.5, 9.28], [-6.07, 5.83, 11.24], [-4.04, 4.67, 11.87], [-6.06, 5.83, 13.65], [-4.04, 4.67, 14.29], [-6.06, 3.5, 16.23], [-6.06, 5.83, 18.17], [-4.04, 4.67, 18.8], [-6.06, 5.83, 20.58], [-4.02, 4.67, 21.21], [-5.98, 3.56, 23.05], [-6.2, 6.0, 25.0], [-4.4, 4.42, 25.91], [-8.09, -4.67, 6.75], [-8.09, 4.66, 7.32], [-0.0, 0.0, 9.28], [-8.09, -4.67, 11.24], [-8.08, 4.67, 11.87], [-8.08, -4.67, 13.65], [-8.08, 4.67, 14.29], [0.0, 0.0, 16.23], [-8.08, -4.67, 18.17], [-8.08, 4.67, 18.8], [-8.08, -4.67, 20.58], [-8.08, 4.68, 21.2], [-2.04, 10.45, 23.3], [-7.82, -4.6, 25.28], [-7.96, 4.71, 25.53], [-2.03, 5.83, 6.75], [-8.09, -2.34, 7.32], [-2.03, 3.5, 9.28], [-2.03, 5.83, 11.24], [-8.08, -2.33, 11.87], [-2.02, 5.83, 13.65], [-8.08, -2.33, 14.29], [-2.02, 3.5, 16.23], [-2.02, 5.83, 18.17], [-8.08, -2.33, 18.8], [-2.02, 5.83, 20.58], [-8.11, -2.33, 21.21], [-2.08, 3.44, 23.19], [-2.1, 5.51, 25.4], [-8.31, -2.43, 25.4], [-2.03, -1.17, 6.75], [-2.03, 8.17, 7.32], [-4.05, 7.0, 9.28], [-2.03, -1.17, 11.24], [-2.02, 8.17, 11.87], [-2.02, -1.17, 13.65], [-2.02, 8.17, 14.29], [-4.04, 7.0, 16.23], [-2.02, -1.17, 18.17], [-2.02, 8.17, 18.8], [-2.02, -1.17, 20.58], [-2.03, 8.18, 21.2], [-3.89, 7.05, 23.41], [-1.6, -1.25, 25.34], [-8.92, 0.55, 25.85], [-7.5, 1.57, 44.45], [-6.23, 0.7, 44.01], [-4.73, 1.23, 43.89], [-6.57, -0.73, 43.21], [-5.31, -1.86, 43.0], [-4.11, 2.28, 42.76], [-9.1, 0.16, 42.47], [-7.33, 2.18, 41.8], [-3.32, -0.1, 41.35], [-4.11, 1.41, 41.29], [-5.74, 3.06, 39.79], [-4.38, 2.06, 39.72], [-7.08, -0.66, 39.23], [-4.81, 0.8, 38.62], [-3.55, -0.29, 38.29], [-6.38, 0.32, 38.13], [-7.29, 1.72, 37.8], [-5.51, 3.76, 37.2], [-5.56, -2.03, 36.69], [-6.34, -0.53, 36.63], [-7.99, 1.1, 35.13], [-6.61, 0.12, 35.07], [-5.28, 0.9, 34.57], [-7.04, -1.14, 33.96], [-5.79, -2.23, 33.63], [-4.58, 1.88, 33.47], [-5.48, 3.28, 33.14], [-7.74, 1.82, 32.54], [-3.76, -0.46, 32.04], [-4.58, 1.02, 31.99], [-6.22, 2.66, 30.44], [-4.83, 1.67, 30.42], [-7.53, -0.96, 29.96], [-5.23, 0.45, 29.27], [-4.02, -0.7, 29.0], [-6.82, -0.08, 28.76], [-7.75, 1.33, 28.39], [-5.95, 3.37, 27.82], [-5.99, -2.45, 27.5], [-6.76, -0.99, 27.38], [-4.47, -1.93, 44.45], [-5.22, 7.7, 44.01], [-3.72, 8.24, 43.89], [-5.56, 6.27, 43.21], [-4.3, 5.14, 43.0], [-3.1, 9.28, 42.76], [-6.06, -3.34, 42.47], [-4.29, -1.32, 41.8], [-2.31, 6.91, 41.35], [-3.1, 8.41, 41.29], [-2.71, -0.44, 39.79], [-3.37, 9.06, 39.72], [-6.07, 6.34, 39.23], [-3.79, 7.8, 38.62], [-2.54, 6.71, 38.29], [-5.37, 7.32, 38.13], [-4.26, -1.78, 37.8], [-2.47, 0.26, 37.2], [-4.55, 4.97, 36.69], [-5.33, 6.47, 36.63], [-4.96, -2.4, 35.13], [-5.6, 7.12, 35.07], [-4.27, 7.9, 34.57], [-6.03, 5.86, 33.96], [-4.78, 4.77, 33.63], [-3.57, 8.88, 33.47], [-2.45, -0.22, 33.14], [-4.71, -1.68, 32.54], [-2.74, 6.54, 32.05], [-3.52, 8.05, 31.98], [-3.13, -0.78, 30.47], [-3.79, 8.71, 30.42], [-6.5, 5.91, 29.93], [-4.23, 7.44, 29.35], [-3.03, 6.3, 29.08], [-5.79, 6.9, 28.83], [-4.71, -2.21, 28.62], [-2.92, -0.24, 27.81], [-4.95, 4.63, 27.45], [-5.66, 6.14, 27.35], [-0.43, 1.57, 44.45], [-9.26, 4.2, 44.01], [-7.76, 4.73, 43.89], [-9.61, 2.77, 43.21], [-8.34, 1.64, 43.0], [-7.15, 5.78, 42.76], [-2.02, 0.16, 42.47], [-8.34, -4.82, 41.8], [-6.35, 3.41, 41.35], [-7.14, 4.91, 41.29], [-6.75, -3.94, 39.79], [-7.41, 5.56, 39.72], [-2.03, 9.84, 39.23], [-7.84, 4.3, 38.62], [-6.58, 3.21, 38.29], [-9.41, 3.82, 38.13], [-8.3, -5.28, 37.8], [-6.52, -3.24, 37.2], [-8.59, 1.47, 36.69], [-9.38, 2.97, 36.63], [-0.92, 1.1, 35.13], [-9.65, 3.62, 35.07], [-8.31, 4.4, 34.57], [-1.99, 9.37, 33.96], [-8.82, 1.27, 33.63], [-7.61, 5.38, 33.47], [-6.49, -3.72, 33.14], [-0.67, 1.82, 32.54], [-6.79, 3.03, 32.02], [-7.59, 4.52, 31.97], [-7.2, -4.35, 30.47], [-7.86, 5.14, 30.39], [-2.47, 9.49, 29.89], [-8.3, 3.91, 29.24], [-7.04, 2.81, 28.93], [-9.87, 3.39, 28.7], [-0.66, 1.33, 28.43], [-6.97, -3.74, 27.86], [-9.15, 1.04, 27.4], [-1.87, 9.51, 27.23], [-3.46, 5.07, 44.45], [-2.19, 4.2, 44.01], [-8.77, -2.27, 43.89], [-2.53, 2.77, 43.21], [-1.27, 1.64, 43.0], [-8.16, -1.22, 42.76], [-5.05, 3.66, 42.47], [-3.28, 5.68, 41.8], [-7.36, -3.6, 41.35], [-8.15, -2.09, 41.29], [-1.7, 6.56, 39.79], [-8.42, -1.44, 39.72], [-3.04, 2.84, 39.23], [-8.85, -2.7, 38.62], [-7.59, -3.8, 38.29], [-2.34, 3.82, 38.13], [-3.25, 5.22, 37.8], [-1.46, 7.26, 37.2], [-1.51, 1.47, 36.69], [-2.3, 2.97, 36.63], [-3.95, 4.6, 35.13], [-2.57, 3.62, 35.07], [-1.23, 4.4, 34.57], [-3.0, 2.36, 33.96], [-1.75, 1.27, 33.63], [-8.62, -1.62, 33.47], [-1.44, 6.78, 33.14], [-3.7, 5.32, 32.54], [-7.79, -3.97, 32.04], [-8.57, -2.47, 31.98], [-2.13, 6.18, 30.51], [-8.83, -1.81, 30.42], [-3.46, 2.48, 30.06], [-1.2, 3.93, 29.31], [-8.05, -4.2, 29.0], [-2.8, 3.41, 28.88], [-3.71, 4.81, 28.62], [-1.99, 6.74, 27.87], [-2.07, 1.16, 27.47], [-2.89, 2.59, 27.42]], "relaxed_positions_A": [[-6.07, -1.17, 6.75], [-4.05, -2.34, 7.32], [-6.07, -3.5, 9.28], [-6.07, -1.17, 11.24], [-4.04, -2.33, 11.87], [-6.06, -1.17, 13.65], [-4.04, -2.33, 14.29], [-6.06, -3.5, 16.23], [-6.06, -1.17, 18.17], [-4.04, -2.33, 18.8], [-6.06, -1.17, 20.58], [-4.05, -2.33, 21.23], [-6.12, -3.47, 23.03], [-6.46, -0.9, 24.98], [-5.47, -2.81, 26.0], [-8.09, 2.33, 6.75], [-6.07, 1.16, 7.32], [-8.09, 0.0, 9.28], [-8.09, 2.33, 11.24], [-6.06, 1.17, 11.87], [-8.08, 2.33, 13.65], [-6.06, 1.17, 14.29], [-8.08, 0.0, 16.23], [-8.08, 2.33, 18.17], [-6.06, 1.17, 18.8], [-8.08, 2.33, 20.58], [-6.07, 1.17, 21.21], [-8.17, 0.07, 22.96], [-7.84, 2.52, 24.99], [-5.97, 1.32, 25.42], [-4.05, 2.33, 6.75], [-2.03, 1.16, 7.32], [-4.05, 0.0, 9.28], [-4.05, 2.33, 11.24], [-2.02, 1.17, 11.87], [-4.04, 2.33, 13.65], [-2.02, 1.17, 14.29], [-4.04, 0.0, 16.23], [-4.04, 2.33, 18.17], [-2.02, 1.17, 18.8], [-4.04, 2.33, 20.58], [-2.02, 1.16, 21.24], [-3.86, -0.21, 23.38], [-3.99, 2.2, 25.13], [-1.73, 0.91, 25.86], [-6.07, 5.83, 6.75], [-4.05, 4.66, 7.32], [-6.07, 3.5, 9.28], [-6.07, 5.83, 11.24], [-4.04, 4.67, 11.87], [-6.06, 5.83, 13.65], [-4.04, 4.67, 14.29], [-6.06, 3.5, 16.23], [-6.06, 5.83, 18.17], [-4.04, 4.67, 18.8], [-6.06, 5.83, 20.58], [-4.02, 4.66, 21.22], [-5.98, 3.56, 23.06], [-6.2, 6.0, 25.0], [-4.4, 4.42, 25.91], [-8.09, -4.67, 6.75], [-8.09, 4.66, 7.32], [-0.0, 0.0, 9.28], [-8.09, -4.67, 11.24], [-8.08, 4.67, 11.87], [-8.08, -4.67, 13.65], [-8.08, 4.67, 14.29], [0.0, 0.0, 16.23], [-8.08, -4.67, 18.17], [-8.08, 4.67, 18.8], [-8.08, -4.67, 20.58], [-8.08, 4.68, 21.21], [-2.03, 10.46, 23.27], [-7.84, -4.6, 25.27], [-7.97, 4.71, 25.51], [-2.03, 5.83, 6.75], [-8.09, -2.34, 7.32], [-2.03, 3.5, 9.28], [-2.03, 5.83, 11.24], [-8.08, -2.33, 11.87], [-2.02, 5.83, 13.65], [-8.08, -2.33, 14.29], [-2.02, 3.5, 16.23], [-2.02, 5.83, 18.17], [-8.08, -2.33, 18.8], [-2.02, 5.83, 20.58], [-8.11, -2.33, 21.22], [-2.08, 3.43, 23.2], [-2.1, 5.53, 25.4], [-8.31, -2.43, 25.42], [-2.03, -1.17, 6.75], [-2.03, 8.17, 7.32], [-4.05, 7.0, 9.28], [-2.03, -1.17, 11.24], [-2.02, 8.17, 11.87], [-2.02, -1.17, 13.65], [-2.02, 8.17, 14.29], [-4.04, 7.0, 16.23], [-2.02, -1.17, 18.17], [-2.02, 8.17, 18.8], [-2.02, -1.17, 20.58], [-2.02, 8.17, 21.21], [-3.91, 7.03, 23.39], [-1.59, -1.26, 25.35], [-8.98, 0.56, 25.85], [-7.51, 1.56, 44.47], [-6.24, 0.69, 44.04], [-4.73, 1.23, 43.91], [-6.58, -0.74, 43.23], [-5.32, -1.87, 43.03], [-4.12, 2.28, 42.78], [-9.1, 0.15, 42.49], [-7.33, 2.17, 41.83], [-3.32, -0.1, 41.37], [-4.12, 1.4, 41.31], [-5.75, 3.05, 39.81], [-4.38, 2.05, 39.75], [-7.09, -0.67, 39.25], [-4.81, 0.79, 38.64], [-3.55, -0.3, 38.32], [-6.39, 0.31, 38.15], [-7.29, 1.71, 37.82], [-5.51, 3.75, 37.22], [-5.56, -2.04, 36.71], [-6.35, -0.54, 36.65], [-7.99, 1.1, 35.15], [-6.62, 0.11, 35.09], [-5.28, 0.9, 34.59], [-7.05, -1.14, 33.98], [-5.79, -2.24, 33.65], [-4.58, 1.88, 33.49], [-5.49, 3.27, 33.16], [-7.75, 1.81, 32.56], [-3.76, -0.46, 32.06], [-4.58, 1.02, 32.0], [-6.22, 2.65, 30.46], [-4.83, 1.67, 30.44], [-7.53, -0.95, 29.97], [-5.24, 0.45, 29.28], [-4.02, -0.7, 29.02], [-6.82, -0.08, 28.76], [-7.75, 1.33, 28.38], [-5.94, 3.36, 27.83], [-5.99, -2.45, 27.51], [-6.76, -0.99, 27.37], [-4.48, -1.94, 44.47], [-5.22, 7.69, 44.04], [-3.72, 8.23, 43.91], [-5.57, 6.26, 43.23], [-4.31, 5.14, 43.03], [-3.11, 9.28, 42.78], [-6.07, -3.35, 42.49], [-4.3, -1.33, 41.83], [-2.31, 6.9, 41.37], [-3.1, 8.4, 41.31], [-2.71, -0.45, 39.81], [-3.37, 9.05, 39.75], [-6.08, 6.33, 39.25], [-3.8, 7.8, 38.64], [-2.54, 6.7, 38.32], [-5.38, 7.31, 38.15], [-4.26, -1.79, 37.82], [-2.48, 0.25, 37.22], [-4.55, 4.97, 36.71], [-5.34, 6.47, 36.65], [-4.96, -2.4, 35.15], [-5.61, 7.11, 35.09], [-4.27, 7.9, 34.59], [-6.04, 5.86, 33.98], [-4.78, 4.76, 33.65], [-3.57, 8.88, 33.49], [-2.46, -0.23, 33.16], [-4.72, -1.69, 32.56], [-2.75, 6.54, 32.07], [-3.53, 8.04, 32.0], [-3.14, -0.79, 30.49], [-3.79, 8.71, 30.44], [-6.5, 5.9, 29.95], [-4.23, 7.44, 29.37], [-3.03, 6.29, 29.1], [-5.79, 6.9, 28.85], [-4.71, -2.21, 28.63], [-2.93, -0.23, 27.81], [-4.95, 4.64, 27.47], [-5.65, 6.14, 27.36], [-0.43, 1.56, 44.47], [-9.27, 4.19, 44.04], [-7.76, 4.73, 43.91], [-9.61, 2.76, 43.23], [-8.35, 1.64, 43.03], [-7.15, 5.78, 42.78], [-2.03, 0.15, 42.49], [-8.34, -4.83, 41.83], [-6.35, 3.4, 41.37], [-7.15, 4.9, 41.31], [-6.76, -3.95, 39.81], [-7.41, 5.55, 39.75], [-2.03, 9.83, 39.25], [-7.84, 4.3, 38.64], [-6.59, 3.2, 38.32], [-9.42, 3.81, 38.15], [-8.3, -5.29, 37.82], [-6.52, -3.25, 37.22], [-8.59, 1.47, 36.71], [-9.38, 2.96, 36.65], [-0.92, 1.1, 35.15], [-9.65, 3.61, 35.09], [-8.31, 4.4, 34.59], [-1.99, 9.36, 33.98], [-8.82, 1.26, 33.65], [-7.61, 5.38, 33.49], [-6.5, -3.73, 33.16], [-0.67, 1.81, 32.56], [-6.79, 3.02, 32.04], [-7.59, 4.52, 31.99], [-7.2, -4.36, 30.49], [-7.86, 5.13, 30.41], [-2.47, 9.49, 29.91], [-8.3, 3.91, 29.25], [-7.03, 2.81, 28.94], [-9.88, 3.39, 28.72], [-0.66, 1.33, 28.44], [-6.97, -3.75, 27.86], [-9.16, 1.04, 27.41], [-1.88, 9.51, 27.24], [-3.46, 5.06, 44.47], [-2.19, 4.19, 44.04], [-8.78, -2.27, 43.91], [-2.54, 2.76, 43.23], [-1.27, 1.64, 43.03], [-8.16, -1.23, 42.78], [-5.06, 3.65, 42.49], [-3.29, 5.67, 41.83], [-7.37, -3.6, 41.37], [-8.16, -2.1, 41.31], [-1.7, 6.55, 39.81], [-8.42, -1.45, 39.75], [-3.04, 2.83, 39.25], [-8.85, -2.71, 38.64], [-7.6, -3.8, 38.32], [-2.34, 3.81, 38.15], [-3.25, 5.21, 37.82], [-1.47, 7.25, 37.22], [-1.52, 1.47, 36.71], [-2.31, 2.96, 36.65], [-3.95, 4.6, 35.15], [-2.58, 3.61, 35.09], [-1.24, 4.4, 34.59], [-3.0, 2.36, 33.98], [-1.75, 1.26, 33.65], [-8.62, -1.63, 33.49], [-1.44, 6.78, 33.16], [-3.7, 5.32, 32.56], [-7.8, -3.98, 32.06], [-8.57, -2.47, 31.99], [-2.13, 6.18, 30.53], [-8.83, -1.8, 30.44], [-3.45, 2.46, 30.06], [-1.19, 3.93, 29.32], [-8.05, -4.2, 29.02], [-2.8, 3.41, 28.89], [-3.7, 4.81, 28.63], [-1.99, 6.74, 27.89], [-2.07, 1.16, 27.48], [-2.87, 2.6, 27.41]], "largest_force_eV_per_A": 0.024}, "notes_on_the_results": {"warnings": ["The joined cell has rearranged, moving an atom of O in La₂O₂S by 1.5 Å, and another search could end elsewhere.", "The crystals have begun to react or mix, and the values include that. These atoms have lost at least half of their shortest bonds to their own crystal, and are bonded to the other: 1 La of La₂O₂S (from O to N)."]}, "run_times": ["structure search with the learned potential PET-MAD and D3 (265 atoms): 803 s on 16 vCPUs (AMD EPYC).", "r²SCAN+rVV10 potentials and edges of a bulk crystal in our DFT code, 2 runs (5 to 10 atoms): 5 to 12 s each on 16 vCPUs (AMD EPYC).", "HSE06 band edges of a bulk crystal in our DFT code, 2 runs (5 to 10 atoms): 7 to 8 s each on 16 vCPUs (AMD EPYC).", "r²SCAN+rVV10 relaxation of a slab in our DFT code, 3 runs (105 to 265 atoms): 97 to 607 s each on 16 vCPUs (AMD EPYC, Intel Xeon).", "r²SCAN+rVV10 single point of a slab in our DFT code, 3 runs (105 to 265 atoms): 29 to 167 s each on 16 vCPUs (AMD EPYC)."]}